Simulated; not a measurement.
{"property": "local vibrational modes of a defect", "host": "wurtzite GaN", "formula": "GaN", "defect": "P on a site of N paired with a vacancy of N", "symbol": "P_N–v_N", "charge": "+1", "space_group_of_the_host": "P6_3mc", "series": ["Local modes of P on a site of N paired with another defect, in wurtzite GaN", "Local modes of P_N–v_N in wurtzite GaN, by charge", "Local modes of P_N–v_N(+1) across hosts"], "method": "Every value is calculated by DFT, and not measured, in the plane-wave PAW program VASP 6.6.1, and is in the meta-GGA r²SCAN unless it's under another method's name. The cell has 72 sites, on the lattice of r²SCAN in our DFT code, with one mean-value k-point, a cutoff of 500 eV and the PAW files Ga_d_GW, N_GW_new and P_GW. Its charge has a uniform background, and its forces no correction for that. Each run began with a rough one in PBEsol, from neutral atoms, whose mismatch in charge can set off a BRMIX warning there. The form and spin that it starts from were the lowest at this charge in HSE06, in a search of many sites, shapes and spins in our DFT code, on an earlier build, in which this charge is stable for some Fermi levels. That leaves out states whose carrier spreads into the host's bands. Such a search misses a lower form in about 4% of cases. r²SCAN relaxed that start, and moved the light atom (P#1) by ±0.02 Å along three axes. The other force constants began as the perfect supercell's in r²SCAN, with guessed springs for new bonds. Those that a local mode needs were then calculated, by further moves along it, until at least 95% of it lay along calculated moves. That analysis is by our own code. To compare methods, the screened hybrid HSE06 and the GGAs PBEsol and RPBE were each set to relax the defect in that cell, and to move it there along the highest of those modes, up to three (only the highest of a degenerate set), allowing for a small change in their shape. All keep that one lattice. Each method's own would change its values. There is no dispersion term, spin–orbit coupling, temperature or zero-point expansion of the lattice.", "lab_check": "For modes of heavier atoms, r²SCAN passed a check against 45 measured lines in semiconductors, with none in an oxide. It found no mode for one. Its harmonic values of the rest were 2.0% off on average and 9% at worst, and its changes between defects in one host were 8% off, with the right sign in 269 of the 270 that were over 3%. HSE06 was about 2% off, and PBEsol and RPBE 3 to 4% too low. Over both H and heavier atoms, 45 isotope shifts were 4.6% off. Most of the measured lines were read in abstracts, reviews and tables, and no mode in a gap of the host's bands was among them.", "known_error": "In 95 defects in oxides, nitrides and other crystals with wide gaps, a cell of about twice this size changed local modes by 0.5% on average and 2.6% at most, but for one that relaxed otherwise. A 2×2×2 k-mesh changed those of about 120 defects by 0.2% on average and 3% at most. Harder PAW files at 950 eV changed 115 defects' modes by 0.5% on average and 7% at most. Moving every atom changed three defects' by at most 0.2%. A mode near a band's edge can count as local in one cell and not in another, and one can be missed if it's weakly localised, above all in a gap, or if it lies mostly on a displaced neighbour. Under 1,000 cm⁻¹ HSE06's values, which come from its forces, are now and then rough. ", "definitions": "A local mode here lies outside the perfect crystal's phonon bands (over 1% above their top, or in a gap and 2.5% clear of them), and has at least 30% of its kinetic energy on the light atoms and their neighbours. The defect's other atoms may have modes of their own, which are given apart, and only where they were calculated and lie over 2% above the bands. The point group is that of the atoms within about 3 Å of the defect, to 0.05 Å. Modes that it makes degenerate are given as one, at their mean, since the cell's shape and its k-points can split them, and can lower the point group too. Wavenumbers are harmonic unless they're called anharmonic, and are for each element's commonest isotope. Whether a mode shows in infrared absorption or Raman scattering isn't calculated. A light atom's force constants and own wavenumbers are with every other atom held, along its three principal axes, and aren't lines of a spectrum. Its quartiles are those of the wavenumbers among which its kinetic energy along that axis is shared once all atoms move. Inside the host's bands these are rough, since they rest mostly on the perfect crystal's force constants, and are no sharp lines. A small v is a vacancy.", "structure_in_r²SCAN": {"shape": "One P lies on a 4-fold site of N, with 4 Ga at 2.20 to 2.23 Å. A 4-fold site of N is empty, 3.06 Å from the P.", "point_group": "C1", "atoms_Å": {"P#1": "0.000 0.000 0.000", "Ga#2": "-0.135 -2.073 0.731", "Ga#3": "-0.128 -0.019 -2.205", "Ga#4": "1.863 0.981 0.702", "Ga#5": "-1.851 1.010 0.722"}, "largest_force_left_eV/Å": 0.006}, "electrons_in_r²SCAN": {"net_spin_μB": 0, "least_gap_within_one_spin_at_the_k_point_eV": 2.73, "energies_of_other_net_spins_above_it_unrelaxed_eV": {"2 μB": 2.42}}, "top_of_the_host's_phonon_bands_in_r²SCAN": "742 cm⁻¹, from the force constants of a perfect cell of 156 sites. Those lack the long-range field of the longest longitudinal optical waves, which may lie higher, or in a gap. Without that field a gap among the optical bands can also close, and a mode in it then isn't listed.", "local_modes": [{"r²SCAN_wavenumber_cm⁻¹": 476, "degeneracy": 1, "lies": "in the gap between the host's phonon bands, from 342 to 538 cm⁻¹", "shares_of_its_kinetic_energy": {"P#1": 0.72, "Ga#3": 0.13, "Ga#2": 0.07}, "moves_for_a_longest_of_1": {"P#1": "0.10 -0.37 0.92", "Ga#2": "0.01 0.19 -0.09", "Ga#3": "-0.01 0.01 -0.28", "Ga#4": "-0.05 -0.01 -0.06"}, "changes_of_bonds_with_those_moves": {"P#1–Ga#2": -0.86, "P#1–Ga#3": 1.21, "P#1–Ga#4": -0.27}, "direction_of_P#1's_move": "23° from the c axis", "by_method_cm⁻¹": {"r²SCAN": 476, "HSE06": 475, "PBEsol": 462, "RPBE": 469}, "methods'_range_as_%_of_their_mean": 2.9}, {"r²SCAN_wavenumber_cm⁻¹": 474, "degeneracy": 1, "lies": "in the gap between the host's phonon bands, from 342 to 538 cm⁻¹", "shares_of_its_kinetic_energy": {"P#1": 0.75, "Ga#4": 0.12, "Ga#2": 0.08}, "moves_for_a_longest_of_1": {"P#1": "-0.58 -0.77 -0.25", "Ga#2": "0.03 0.21 -0.06", "Ga#3": "0.02 0.02 0.09", "Ga#4": "0.21 0.13 0.09"}, "changes_of_bonds_with_those_moves": {"P#1–Ga#2": -0.9, "P#1–Ga#3": -0.39, "P#1–Ga#4": 1.17}, "direction_of_P#1's_move": "75° from the c axis", "by_method_cm⁻¹": {"r²SCAN": 474, "HSE06": 476, "PBEsol": 461, "RPBE": 470}, "methods'_range_as_%_of_their_mean": 3.2}, {"r²SCAN_wavenumber_cm⁻¹": 449, "degeneracy": 1, "lies": "in the gap between the host's phonon bands, from 342 to 538 cm⁻¹", "motion": "It mainly stretches Ga#5–P#1.", "shares_of_its_kinetic_energy": {"P#1": 0.73, "Ga#5": 0.17, "Ga#2": 0.03, "Ga#4": 0.03}, "moves_for_a_longest_of_1": {"P#1": "0.81 -0.50 -0.29", "Ga#2": "-0.02 0.13 -0.03", "Ga#3": "-0.02 0.01 0.10", "Ga#4": "-0.11 -0.05 -0.04", "Ga#5": "-0.26 0.15 0.11"}, "changes_of_bonds_with_those_moves": {"P#1–Ga#2": -0.46, "P#1–Ga#3": -0.34, "P#1–Ga#4": -0.49, "P#1–Ga#5": 1.32}, "direction_of_P#1's_move": "73° from the c axis", "by_method_cm⁻¹": {"r²SCAN": 449, "HSE06": 448, "PBEsol": 435, "RPBE": 444}, "methods'_range_as_%_of_their_mean": 3.1}], "light_atoms_in_r²SCAN": [{"atom": "P#1", "neighbours_Å": {"Ga#2": 2.202, "Ga#3": 2.208, "Ga#4": 2.219, "Ga#5": 2.229}, "principal_axes": [{"axis": "0.16 -0.18 0.97", "force_constant_eV/Å²": 22.2, "own_wavenumber_cm⁻¹": 441, "quartiles_cm⁻¹": [480, 480, 480]}, {"axis": "0.54 0.84 0.07", "force_constant_eV/Å²": 21.5, "own_wavenumber_cm⁻¹": 434, "quartiles_cm⁻¹": [470, 470, 470]}, {"axis": "0.83 -0.51 -0.23", "force_constant_eV/Å²": 18.9, "own_wavenumber_cm⁻¹": 408, "quartiles_cm⁻¹": [450, 450, 450]}]}], "bonds_by_method_Å": {"mean from P#1 to Ga#2, Ga#3, Ga#4 and Ga#5": {"r²SCAN": 2.215, "HSE06": 2.219, "PBEsol": 2.218, "RPBE": 2.216}}, "host_crystal": {"primitive_cell_Å": ["3.1839 0.0000 0.0000", "-1.5920 2.7574 0.0000", "0.0000 0.0000 5.1846"], "supercell_matrices": {"72 sites": [[-2, 1, 1], [2, -1, 1], [3, 3, 1]]}}, "run_times": ["r²SCAN relaxation, force constants and local modes, in VASP, in the small cell (71 atoms): 1,600 s on 16 vCPUs (AMD EPYC).", "HSE06 relaxation and displacements, in VASP, in the small cell (71 atoms): 2,162 s on 32 vCPUs (Intel Xeon).", "PBEsol relaxation and displacements, in VASP, in the small cell (71 atoms): 560 s on 16 vCPUs (Intel Xeon).", "RPBE relaxation and displacements, in VASP, in the small cell (71 atoms): 539 s on 16 vCPUs (AMD EPYC).", "r²SCAN single point at another spin, in VASP, in the small cell (71 atoms): 297 s on 16 vCPUs (AMD EPYC)."]}